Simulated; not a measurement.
{"series": "Adsorption of the compounds MF6 on fluorinated wurtzite ZnO(10-10), with 11.9 F per nm²", "what_changes": "the central atom M", "about": "These values are gathered from the members' own records, and the series may have further members that aren't given here. A pair of members is compared in the methods that have both. The methods disagree on it if two put it in opposite orders, each by more than any stated margin, and it's otherwise too close to tell if one is within that margin. Signs are counted likewise. A percentage is null where the mean size is within the margin. Agreement between methods doesn't show that they're right.", "quantities": [{"quantity": "adsorption energy, in eV", "methods_and_checks": ["Plane-wave PAW DFT, with one adsorbate in a periodic slab's cell. A learned potential proposed the poses, r²SCAN+rVV10 relaxed the best, and the other functionals took its lowest structure, which they relaxed again on metals and left as it was elsewhere, so another form may be lower in them. Each value is for the lowest structure found in which the adsorbate stays whole, counted from the clean slab and the free adsorbate, and is negative for binding. A member that reacted in every start, or in effect in its lowest structure, is missing. Reactions weren't searched for and no barrier was calculated, so a member with no remark on a lower product may be only metastable too. Members can also differ in their cell, as each one's coverage shows, and unlike surfaces in their slab's thickness and in how fully they're ended."], "members": [{"member": "SF6", "note": "0.7 per nm²; no bond to the surface; counted from a metastable form of the clean slab; its class is unchecked against measurements", "r²SCAN+rVV10": -0.37, "rev-vdW-DF2": -0.2, "RPBE-D3": -0.17, "HSE06-D3": -0.26, "ωB97M-V": -0.32}, {"member": "MoF6", "note": "0.7 per nm²; Mo bonded to the surface's O at 1.70 Å, with 1 Mo–F bond much stretched, with 3 Zn–O bonds of the slab opened, reaching below the outermost atoms; counted from a metastable form of the clean slab; the search also met a lower product of a reaction, at -1.88 eV in r²SCAN+rVV10; its class is unchecked against measurements; its own record has a doubt", "r²SCAN+rVV10": -1.22, "rev-vdW-DF2": -0.31, "RPBE-D3": -0.02, "HSE06-D3": -0.81, "ωB97M-V": -1.26}, {"member": "WF6", "note": "0.7 per nm²; W bonded to the surface's O at 1.86 Å, with 1 Zn–O bond of the slab opened; counted from a metastable form of the clean slab; the search also met a lower product of a reaction, at -1.20 eV in r²SCAN+rVV10; its class is unchecked against measurements", "r²SCAN+rVV10": -1.01, "rev-vdW-DF2": -0.08, "RPBE-D3": 0.64, "HSE06-D3": -0.53, "ωB97M-V": -0.83}], "agreement": {"margin": 0.05, "all methods": {"on_each_member's_sign": {"agree": 1, "disagree": 1, "too_close_to_tell": 1}, "on_each_pair's_order": {"agree": 1, "disagree": 2}}, "rev-vdW-DF2 against r²SCAN+rVV10": {"on_each_member's_sign": {"agree": 3, "disagree": 0}, "on_each_pair's_order": {"agree": 2, "disagree": 1}, "mean_difference": 0.67, "mean_absolute_difference_as_percent_of_the_mean_size": 77.3, "mean_absolute_difference_in_changes_between_members_as_percent_of_their_mean_size": 89.4}, "RPBE-D3 against r²SCAN+rVV10": {"on_each_member's_sign": {"agree": 1, "disagree": 1, "too_close_to_tell": 1}, "on_each_pair's_order": {"agree": 1, "disagree": 2}, "mean_difference": 1.02, "mean_absolute_difference_as_percent_of_the_mean_size": 117.3, "mean_absolute_difference_in_changes_between_members_as_percent_of_their_mean_size": 170.6}, "HSE06-D3 against r²SCAN+rVV10": {"on_each_member's_sign": {"agree": 3, "disagree": 0}, "on_each_pair's_order": {"agree": 3, "disagree": 0}, "mean_difference": 0.333, "mean_absolute_difference_as_percent_of_the_mean_size": 38.5, "mean_absolute_difference_in_changes_between_members_as_percent_of_their_mean_size": 43.5}, "ωB97M-V against r²SCAN+rVV10": {"on_each_member's_sign": {"agree": 3, "disagree": 0}, "on_each_pair's_order": {"agree": 3, "disagree": 0}, "mean_difference": 0.0633, "mean_absolute_difference_as_percent_of_the_mean_size": 10.4, "mean_absolute_difference_in_changes_between_members_as_percent_of_their_mean_size": 25.9}}}]}